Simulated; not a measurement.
{"formula": "Ba2ScCmO6", "space_group": "Fm-3m", "property": "orbital make-up of the electronic states", "method": {"name": "r²SCAN, with Löwdin's projections of the states", "program": "our DFT code", "known_error": "In our tests on 61 crystals, our DFT code and VASP agreed within 0.05 eV on a centre and 1 point on a share nine times in ten, but another choice of orbitals often changes a share by 10 to 60% of itself, and typically moves a centre by 0.1 eV, or by 0.3 for an early metal's d and 0.7 for a metal's p."}, "notes": ["Our DFT code projects the states on free atoms' orbitals, made orthogonal by Löwdin's method, and our own script averages over energy, so counts and shares are approximate.", "A shell's centre is the mean energy of the middle 80% of its filled states, over all its element's atoms, and its marks are the means around their 10% and 90% points. Its count includes its share of the bonds, so a formally empty shell has one too.", "What a shell has below the lowest energy that is counted, as in the 2s bands of N, O and F, is left out, so its count can be short.", "Energies are from the Fermi level, and states are counted down to −12 eV, or −17 for Ba 5p. A shell may have gaps between its marks, so its centre is a mean and needn't be a level. Weight in a distant band can pull a mark far out, and the centre too.", "In reality the 5f states of Cm are much changed by spin–orbit coupling and by correlation, which are left out, so their figures are only a rough guide.", "Densities of states are of both spins, and are converged to about 5%, except beside narrow peaks and in dips. Those at the Fermi level are averaged over about 0.1 eV, so beside a steep edge they take in its tail.", "The rest of the states lies in shells that aren't named, such as most elements' outer s, or in no orbital, as between the atoms. Most metals' empty p shells aren't projected on, so their neighbours' counts and shares take in part of that weight.", "The empty d shell of Ba is projected on for the shares, and not for the counts.", "The d shells of Ba, Sc and Cm are wide enough to take in part of the neighbours' states, so their weight in the filled states and at the Fermi level can be too high.", "These states are calculated without spin–orbit coupling, which would split Ba 5p.", "The remaining notes are on the crystal's structure and ground state.", "Nearly all the compounds of Cm from which the hull is built are copies of like elements' compounds, so a missing competing phase is likelier than usual.", "A partly filled 5f shell has several states in r²SCAN, and a calculation can end in one that is up to 0.1 eV per atom above the lowest, with another gap and another ranking of the magnetic orders.", "The ground state's moments on curium are the spins alone, without the orbital moments that spin–orbit coupling brings. The real moments on curium, and their order, may be quite different, or they may vanish.", "r²SCAN can choose the wrong magnetic order in a metal."], "caution": "The crystal's structure or ground state is in some doubt; see the notes after the results.", "values": {"filled_shells": {"Ba 5p": {"electrons_per_atom": 5.9, "centre_eV": -11.65, "lower_mark_eV": -11.9, "upper_mark_eV": -11.1}, "Sc 3d": {"electrons_per_atom": 1.2, "centre_eV": -3.21, "lower_mark_eV": -4.3, "upper_mark_eV": -1.8}, "Cm 6d": {"electrons_per_atom": 1.6, "centre_eV": -3.49, "lower_mark_eV": -6.6, "upper_mark_eV": -2.6}, "Cm 5f": {"electrons_per_atom": 6.8, "centre_eV": -2.47, "lower_mark_eV": -3.6, "upper_mark_eV": -0.9}, "O 2p": {"electrons_per_atom": 4.9, "centre_eV": -2.6, "lower_mark_eV": -4.0, "upper_mark_eV": -1.2}}, "states_at_the_fermi_level_per_eV_per_atom": 0.25, "mean_states_per_eV_per_atom_in_ranges_from_the_fermi_level": {"−1.5 to 0 eV": 0.5, "−0.3 to 0 eV": 0.27, "0 to 0.3 eV": 0.32, "0 to 1.5 eV": 0.13}, "shares_at_the_fermi_level_percent": {"O 2p": 52, "Cm 5f": 40, "Sc 3d": 3, "the rest": 5}, "states_at_the_fermi_level_per_eV_per_atom_of_its_element": {"Ba 5d": 0.002, "Sc 3d": 0.081, "Cm 6d": 0.008, "Cm 5f": 0.97, "O 2p": 0.21}}, "structure": {"cell": {"a": 8.479}, "sites": [["Ba", "8c", 0.25, 0.25, 0.25], ["Sc", "4a", 0, 0, 0], ["Cm", "4b", 0.5, 0.5, 0.5], ["O", "24e", 0.2473, 0, 0]], "relaxed_in": "r²SCAN", "starting_structure": "a guess, made by putting other elements into another crystal's structure, with its cell estimated from like compounds, by learned potentials and a fit to DFT's volumes"}, "ground_state": {"method": "r²SCAN", "program": "our DFT code", "energy_above_hull_meV_per_atom": 12, "magnetic_order": "ferromagnetic"}, "notes_on_the_results": {"notes": ["Within 1.5 eV of the Fermi level the density of states, per eV and atom and averaged over about 0.1 eV, is highest (1.34) at −1.25 eV. Within 1.5 eV of the Fermi level it is lowest (0.000) at the upper end of that range.", "The remaining notes are on the crystal's structure and ground state.", "A distortion to a lower symmetry strains the crystal by up to 1.1% and shifts atoms by up to 0.04 Å, which is averaged out in the structure that is given.", "r²SCAN puts the filled 5f levels of curium too high and the empty ones too low, which can close a gap, and then makes its magnetic order unreliable. Such salts are usually insulators, so the real crystal may well have a gap."]}, "run_times": {"this_property": ["Our DFT code, r²SCAN single point with density of states, 2 runs (10 atoms, 8×8×8 k-mesh, 16×16×16 k-mesh for the density of states, spin-polarised): 72 to 83 s each on 16 vCPUs (Intel Xeon).", "Of these, the runs added for the analysis of the shells (methods run: r²SCAN) used 19 vCPU-minutes.", "Of these, the runs added for the analysis of the Fermi level (methods run: r²SCAN) used 22 vCPU-minutes.", "A calculation may also rest on runs that weren't added for it."]}}